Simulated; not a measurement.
{"formula": "Fr2NbCl6", "space_group": "Fm-3m", "property": "effective masses", "method": {"name": "r²SCAN+rVV10 without spin–orbit coupling or phonons, as the bare bands' conductivity masses, averaged over each edge's carriers at 300 K", "program": "The DFT code and BoltzTraP2 26.3.1"}, "notes": ["The distance to the next band is the least at one k-point, among the states within 0.1 eV of the edge.", "The masses are averaged over magnetic domains.", "A density-of-states mass is that of one band with both spins which would hold as many carriers.", "Spin–orbit coupling on its heavy atoms can change the masses markedly.", "The moments are held in their order, which a real crystal may have lost at 300 K. Another order, even of nearly the same energy, can halve or double a heavy mass.", "Coordinates of k are in the reciprocal axes of the conventional cell.", "The remaining notes are on the crystal's structure and ground state.", "Nearly all the compounds of Fr from which the hull is built are copies of like elements' compounds, so a missing competing phase is likelier than usual.", "Without a U, the gap in r²SCAN+rVV10 of a compound with moments on an open d shell can be several times too narrow.", "r²SCAN+rVV10 can choose the wrong magnetic order, or give one to a crystal that really has none."], "caution": "Some of these results are doubtful; see the notes after them.", "structure": {"cell": {"a": 10.376}, "sites": [["Fr", "8c", 0.25, 0.25, 0.25], ["Nb", "4a", 0, 0, 0], ["Cl", "24e", 0.234, 0, 0]], "relaxed_in": "r²SCAN+rVV10", "starting_structure": "a guess, made by putting other elements into another crystal's structure, with its cell estimated from like compounds, by learned potentials and a fit to DFT's volumes"}, "values": {"electron_mass_mₑ": 9.2, "electron_density_of_states_mass_mₑ": 9.3, "effective_density_of_conduction_states_at_300_K_per_cm3": 7.1e+20, "conduction_bottom_at": "near k = (0.29, 0.08, 0.08)", "distance_to_the_next_conduction_band_of_its_spin_eV": 0.0, "distance_to_the_conduction_bottom_of_the_other_spin_eV": 0.43, "hole_mass_mₑ": 16, "hole_density_of_states_mass_mₑ": 13, "effective_density_of_valence_states_at_300_K_per_cm3": 1.2e+21, "valence_top_at": "near k = (0.77, 0.53, 0.07)", "distance_to_the_next_valence_band_of_its_spin_eV": 2.46, "distance_to_the_valence_top_of_the_other_spin_eV": 2.52}, "ground_state": {"method": "r²SCAN+rVV10", "program": "dft", "energy_above_hull_meV_per_atom": 0, "magnetic_order": "ferromagnetic"}, "notes_on_the_results": {"notes": ["The conduction band comes within 0.02 eV of its bottom at Γ too.", "The gap of these bands, 0.48 eV, is well under HSE06's, 1.65, so their edges may be other states than the real ones, or have other shapes.", "The remaining notes are on the crystal's structure and ground state.", "A distortion to a lower symmetry strains the crystal by up to 0.5% and shifts atoms by up to 0.02 Å, which is averaged out in the structure that is given."], "on_the_method": {"known_error": "We have no test on magnets or on bands as narrow as its electrons' and holes', whose masses depend strongly on the functional, and whose real carriers often hop as small polarons."}}, "run_times": {"this_property": ["r²SCAN+rVV10 single point with band energies, 5 runs (9 atoms, 5×5×5 k-mesh, spin-polarised): from 25 s (bands at 32 k-points) to 56 s (bands at 320 k-points) on 16 vCPUs (Intel Xeon), summing to 3.3 min.", "r²SCAN+rVV10 single point with band energies (9 atoms, 5×5×5 k-mesh, bands at 2 k-points, spin-polarised): 66 s on 4 vCPUs (Intel Xeon).", "BoltzTraP2, band interpolation and Boltzmann transport (9 atoms, 5 bands, 211 irreducible k-points): 7 s on 4 vCPUs (AMD EPYC).", "Together these used 57 vCPU-minutes."]}}